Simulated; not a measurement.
{"series": "Thermal ALD from MoCl4 and CH3OH", "what_changes": "the film or its face", "about": "These values are gathered from the members' own records, and the series may have further members that aren't given here. A pair of members is compared in the methods that have both. The methods disagree on it if two put it in opposite orders, each by more than any stated margin, and it's otherwise too close to tell if one is within that margin. Signs are counted likewise. A percentage is null where the mean size is within the margin. Agreement between methods doesn't show that they're right.", "quantities": [{"quantity": "the width of the film's window of self-limited growth up to 400 °C, in K (25 for each temperature in it)", "methods_and_checks": ["Our own mean-field simulations of thermal ALD on one face of the film, every 25 °C from 50 to 650 °C, with rate constants from plane-wave DFT: rev-vdW-DF2's structures and vibrations, and each functional's single points. Doses are 10 Pa of the precursor for 2 s and 100 Pa of each co-reactant for 10 s. optB88-vdW is close kin to rev-vdW-DF2, and RPBE has no dispersion, which can give a molecule a false barrier to landing. The model has only the film's own surface and buries free carbon only where a quantity says so, so it can miss the decomposition that ends a real window. It assumes that by-products never return, so that an uphill cycle can run, that a dose of Si or B limits itself, and that just one layer of a compound film can react in a cycle, and mixes freely. It also assumes that H and a co-reactant's own species don't crowd the precursor's, though in DFT's layers they do. Many windows rest on that, so a note gives rev-vdW-DF2's value with shared crowding where it differs. Each cycle has its own list of steps, whose choice can change a carbon-bearing precursor's growth hundreds of times, and decide whether there is any. A full layer can jam, since a step's products need their whole size in it, which can give a false lack of growth. Growth can be very sensitive to those sizes: making one residue 7% smaller cut one cycle's a hundredfold, and giving fragments that differ only in H their own sizes, in place of one, moved some onsets by over 200 K, in several functionals alike. Growth counts as the film's where it's near its composition, the precursor doesn't go on depositing with its residues, and no one foreign solid stays favoured, with over one atom a nm² of its foreign elements on the face, through all the doses (in unlimited growth, the precursor's) of the last cycle, or of most of the last ones where they swing. One usually is after some dose, so a real film may be impure. Growth doesn't count as self-limited where a longer dose of the precursor, or of a co-reactant with Al or Zn, was found to raise the deposit steeply, to several layers. All four functionals put every checked deposition from a halide, a carbonyl or RuO4 too far uphill, by about half of its enthalpy's mean size, so a lack of growth, or etching, may be false even where they agree. This model missed our pass mark against published processes (70% of each outcome right, and temperatures within 50 K, better than guessing their median and 75% in order). So did an earlier version, whose cases guided its changes. It ran at its own doses, on flat faces, and is fitted to no case, but wasn't built blind to any. Growth counted, self-limited or not, at any temperature that the paper tried, unless one foreign solid stayed favoured. The figures are rev-vdW-DF2's. Its new cases are too few for a pass. Of 6 processes that grew the metal, it grew it in 3, but all of those are just old cases with one more dose. In 6 that grew an oxide or a nitride, it grew no metal, but nothing else either. For 7 precursors, its temperatures of decomposition were a mean 219 K from the published ones (42% of the absolute temperature; +162 K with its sign), or 120 K (23%; +40 K) if their carbon can become graphite, against 85 K for guessing their median. Many of the published ones are only upper bounds, and one is disputed. On the old cases, which are no test of the changes, it grew the metal in 19 of the 24 that did (RPBE in 4, and rev-vdW-DF2 in 2 if every adsorbate crowds every other), and wrongly in 3 of the 11 that didn't. It was off by 78 K (16%; +58 K) in 18 lowest reported temperatures of growth, against 47 K for guessing, and by 267 K (50%; +255 K) in 8 of decomposition, or 126 K (24%; +37 K) with graphite, against 86 K. Temperatures outside 50 to 650 °C count as those ends, and without graphite 9 of the 15 precursors didn't decompose below 650 °C. Most of the processes that grew the metal burn the ligands of Ru, Rh or Ir, and none confirms the model's growth from a chloride, or of a silicide or an aluminide. The model also missed our pass mark on published processes for Co, Cu, Ni, Pt, W and four nitrides, with no silicide or aluminide among them. They were listed beforehand, but the model was then changed after runs on closely related cycles, and a few weren't calculated. In rev-vdW-DF2 it grew the metal in 13 of 15 that did (7 if every adsorbate crowds every other, and 4 in RPBE), though two of those were only a Cu precursor's own decomposition. The count stayed at 13 until more of nitrogen's steps were added, which made it 14, but that came after these results had been seen, so the gain is no test. It grew the metal in just 2 of 12 more that had been set aside as poorer tests. It grew a conducting nitride in 2 of 10 that did, and only from 450 °C. Of 28 that gave an oxide, another nitride or nothing, it wrongly grew the conductor in 11 (4 with that crowding), and nothing in 14. With O₂ or O₃ as the only co-reactant, all 12 processes of Co, Cu, Ni and W really gave oxides, but it gave the metal in 7. It was off by a mean 122 K (23% of the absolute temperature; +89 K with its sign) in 11 lowest reported temperatures of growth, most of all on the nitrides, against 79 K for guessing their median. In 11 temperatures of decomposition, many only bounds and none on Cu or Ni, it was off by 264 K (51%; +264 K), or 135 K (26%; +84 K) with graphite, against 66 K. Those figures count as 650 °C the 2 that didn't grow below that, and the 7 that didn't decompose (1 with graphite)."], "members": [{"member": "Mo(110)", "note": "Up to 400 °C the film is etched as MoCl3 in only some functionals (375 to 400 °C in RPBE), so that may be their error. At 375 °C that gas's vapour pressure is about 1e-4 Pa in rev-vdW-DF2, 1e-5 Pa in r²SCAN+rVV10, 1e-5 Pa in optB88-vdW and 1e8 Pa in RPBE.", "rev-vdW-DF2": 0.0, "r²SCAN+rVV10": 0.0, "optB88-vdW": 0.0, "RPBE": 0.0}, {"member": "Mo(111)", "note": "Up to 400 °C the film is etched as MoCl3 in only some functionals (325 to 400 °C in RPBE), so that may be their error. At 325 °C that gas's vapour pressure is about 1e-6 Pa in rev-vdW-DF2, 1e-6 Pa in r²SCAN+rVV10, 1e-7 Pa in optB88-vdW and 1e7 Pa in RPBE.", "rev-vdW-DF2": 0.0, "r²SCAN+rVV10": 0.0, "optB88-vdW": 0.0, "RPBE": 0.0}, {"member": "Mo(321)", "note": "In the model all sites are alike, and each fragment and top has the best place that was found, so on this face every site can act as the step's edge, and the terraces have no paths of their own. Up to 400 °C the film is etched as MoCl3 in only some functionals (325 to 400 °C in RPBE), so that may be their error. At 325 °C that gas's vapour pressure is about 1e-6 Pa in rev-vdW-DF2, 1e-6 Pa in r²SCAN+rVV10, 1e-7 Pa in optB88-vdW and 1e7 Pa in RPBE.", "rev-vdW-DF2": 0.0, "r²SCAN+rVV10": 0.0, "optB88-vdW": 0.0, "RPBE": 0.0}], "agreement": {"margin": 25.0, "all methods but RPBE": {"on_each_member's_sign": {"agree": 0, "disagree": 0, "too_close_to_tell": 3}, "on_each_pair's_order": {"agree": 0, "disagree": 0, "too_close_to_tell": 3}}, "all methods": {"on_each_member's_sign": {"agree": 0, "disagree": 0, "too_close_to_tell": 3}, "on_each_pair's_order": {"agree": 0, "disagree": 0, "too_close_to_tell": 3}}, "r²SCAN+rVV10 against rev-vdW-DF2": {"on_each_member's_sign": {"agree": 0, "disagree": 0, "too_close_to_tell": 3}, "on_each_pair's_order": {"agree": 0, "disagree": 0, "too_close_to_tell": 3}, "mean_difference": 0.0, "mean_absolute_difference_as_percent_of_the_mean_size": null, "mean_absolute_difference_in_changes_between_members_as_percent_of_their_mean_size": null}, "optB88-vdW against rev-vdW-DF2": {"on_each_member's_sign": {"agree": 0, "disagree": 0, "too_close_to_tell": 3}, "on_each_pair's_order": {"agree": 0, "disagree": 0, "too_close_to_tell": 3}, "mean_difference": 0.0, "mean_absolute_difference_as_percent_of_the_mean_size": null, "mean_absolute_difference_in_changes_between_members_as_percent_of_their_mean_size": null}, "RPBE against rev-vdW-DF2": {"on_each_member's_sign": {"agree": 0, "disagree": 0, "too_close_to_tell": 3}, "on_each_pair's_order": {"agree": 0, "disagree": 0, "too_close_to_tell": 3}, "mean_difference": 0.0, "mean_absolute_difference_as_percent_of_the_mean_size": null, "mean_absolute_difference_in_changes_between_members_as_percent_of_their_mean_size": null}}}]}